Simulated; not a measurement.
{"subject": "a clean grain boundary", "material": "WSi2 (C11b)", "boundary": "(105)[010] symmetric tilt boundary", "method": "Plane-wave PAW DFT in our DFT code, at 0 K, without vibrations or spin–orbit coupling. The cell is a periodic bicrystal of 54 atoms, with two equivalent boundaries about 13 Å apart. r²SCAN relaxed its atoms (to 0.01 eV/Å, from a shaken start in place of the program's test for saddles) and its third vector, with the other two held at r²SCAN's bulk lattice. The boundary's energy is the bicrystal's excess over the perfect crystal, on the same k-points in the plane. The work of separation is the energy to part one boundary into two faces in the same repeat, so it has no plastic work and no larger reconstruction. The faces are as the cut leaves them, and may keep part of the boundary. r²SCAN relaxed the faces on a coarser mesh, and their energy is on the bicrystal's. The values in PBEsol and RPBE are single points on r²SCAN's structures, scaled evenly to each method's own bulk volume. The bicrystal's mesh has 112 k-points, a Gaussian smearing of 0.15 eV is extrapolated to none, and the smooth cutoff's middle is 450 eV in r²SCAN, 450 eV in PBEsol and 450 eV in RPBE. The search for lower electronic states was on for these energies.", "search": "Potentials only proposed the structures. 632 trials, many with annealing, varied the grains' slide and the boundary's number of atoms, in repeats of up to 2 coincidence cells, at the crystal's own composition. Most ran on the learned potential NEP89, and the learned potential PET-MAD ranked the best. The first two searches, which were independent, ended on the same energy. r²SCAN relaxed 3 candidates, and this is the lowest that ended soundly, or the simplest within 0.003 J/m² plus 0.7% of it. The cut is the weakest that the potential found among 38 flat and wavy ones.", "lab_check": "Our energies of conducting compounds' boundaries have no lab check, as we found no usable measurement.", "our_tests": "These are of samples from all our crystals. Of 62 boundaries searched again, about three times as long and from other seeds, 4 fell by 3 to 5% in energy and no other by over 1%. In 30, grains 1.7 times as thick changed the energy by 1.3% on average (at most 6.5%), and the excess volume by 0.03 Å (10% of its mean). Relaxing 13 again, with no symmetry and the program's own tolerances and test for saddles, left 12 within 0.5%, while one grain of the other transformed. On six, VASP's r²SCAN was within 3% of our DFT code's in the work of separation, and in the energy within 4%, or 0.003 J/m² for a twin of 0.02.", "doubts": ["Its work of separation is an upper bound, as a larger repeat or a further search may find a weaker cut."], "geometry": {"relation": "The upper grain is the lower one turned by 180° about the boundary's normal.", "disorientation_deg": 52, "lower_grain's_directions": {"x": "[010]", "y": "[-501]"}, "r²SCAN_lattice_constants_A": [3.212, 3.212, 7.804], "in_series": ["symmetric tilt about [010], at 52° (the tilt angle, which is 0° on (001))"]}, "boundary_energy_J_m2": {"r²SCAN": 1.802, "PBEsol": 1.774, "RPBE": 1.63}, "work_of_separation_J_m2": {"r²SCAN": 3.58, "PBEsol": 3.82, "RPBE": 3.0}, "agreement": "The methods agree on the sign of the boundary's energy, and span 10% of r²SCAN's value. The methods agree on the sign of the work of separation, and span 23% of r²SCAN's value.", "r²SCAN_form": {"about": "A bond joins unlike atoms within 3.27 Å, so any between like atoms go uncounted. An atom is disturbed if its nearest shells, of twelve or more atoms, lie, as a root mean square, over a tenth of the shortest bond from their places in either grain. A hole's radius is the distance from its middle to the nearest nucleus. Counts are for one boundary.", "excess_volume_A3_per_A2": 0.25, "repeat_in_coincidence_cells": 1, "repeat's_area_A2": 28.7, "the_boundary's_plane_is": "a mirror", "disturbed_atoms_per_nm2": 24.4, "net_bonds_missing_per_nm2": 7.0, "bonds_cut_in_separation_per_nm2": 20.9, "shortest_distances_A": {"bicrystal": {"Si–Si": 2.3, "Si–W": 2.43, "W–W": 3.15}, "bulk": {"Si–Si": 2.58, "Si–W": 2.61, "W–W": 3.21}}, "roomiest_hole's_radius_A": {"bicrystal": 2.1, "bulk": 1.74}}, "r²SCAN_sites": {"about": "The 8 most disturbed of the boundary's unlike sites, and then the bulk's.", "columns": ["element", "height_over_the_boundary_A", "in_each_repeat", "bonds", "shortest_bond_A", "mean_bond_A", "voronoi_volume_A3", "bader_charge_e"], "rows": [["Si", 0.0, 1, 6, 2.43, 2.48, 12.3, -0.14], ["Si", 0.0, 1, 4, 2.59, 2.87, 16.7, 0.01], ["W", 0.0, 1, 10, 2.59, 2.64, 13.8, 0.2], ["Si", 1.15, 2, 4, 2.54, 2.58, 14.6, -0.05], ["W", 1.68, 2, 9, 2.43, 2.55, 13.3, -0.02], ["Si", 2.01, 2, 5, 2.55, 2.63, 13.4, -0.04], ["Si", 2.34, 2, 5, 2.6, 2.65, 14.5, -0.06], ["W", 2.89, 2, 10, 2.54, 2.66, 13.7, 0.09], ["W", "bulk", null, 10, 2.61, 2.61, 13.4, 0.1], ["Si", "bulk", null, 5, 2.61, 2.61, 13.4, -0.05]]}, "r²SCAN_other_forms": [{"repeat_in_coincidence_cells": 1, "boundary_energy_J_m2": 2.07, "excess_volume_A3_per_A2": 0.38}, {"repeat_in_coincidence_cells": 1, "boundary_energy_J_m2": 2.218, "excess_volume_A3_per_A2": 0.36}], "r²SCAN_structure": {"about": "The relaxed bicrystal, in Cartesian Å. One boundary lies at z = 12.88, and the other at about 0.", "cell": [[3.212, 0.0, 0.0], [-1.606, 8.927, 0.0], [0.0, 0.0, 25.766]], "atoms": ["Si 0.00 5.98 0.00", "Si 0.00 1.90 0.00", "W 1.61 3.95 0.00", "Si 1.61 8.12 1.15", "W 1.61 1.19 1.68", "Si 0.00 3.24 2.01", "Si 1.61 5.25 2.34", "W 0.00 7.21 2.89", "Si 0.00 0.29 3.47", "Si 1.61 2.34 3.91", "W 0.00 4.35 4.31", "Si 1.61 6.33 4.76", "Si 0.00 8.35 5.28", "W 0.00 1.45 5.77", "Si 1.61 3.46 6.20", "Si 0.00 5.47 6.69", "W 1.61 7.48 7.11", "Si 1.61 0.58 7.60", "Si 0.00 2.60 8.12", "W 1.61 4.58 8.57", "Si 0.00 6.59 8.97", "Si 1.61 8.64 9.42", "W 1.61 1.71 9.99", "Si 0.00 3.67 10.55", "Si 1.61 5.68 10.87", "W 0.00 7.74 11.21", "Si 0.00 0.80 11.73", "Si 1.61 7.02 12.88", "W 0.00 4.98 12.88", "Si 1.61 2.95 12.88", "Si 0.00 0.80 14.03", "W 0.00 7.74 14.56", "Si 1.61 5.68 14.89", "Si 0.00 3.67 15.22", "W 1.61 1.71 15.77", "Si 1.61 8.64 16.35", "Si 0.00 6.59 16.79", "W 1.61 4.58 17.19", "Si 0.00 2.60 17.64", "Si 1.61 0.58 18.16", "W 1.61 7.48 18.65", "Si 0.00 5.47 19.08", "Si 1.61 3.46 19.57", "W 0.00 1.45 20.00", "Si 0.00 8.35 20.49", "Si 1.61 6.33 21.00", "W 0.00 4.35 21.46", "Si 1.61 2.34 21.86", "Si 0.00 0.29 22.30", "W 0.00 7.21 22.88", "Si 1.61 5.25 23.43", "Si 0.00 3.24 23.76", "W 1.61 1.19 24.09", "Si 1.61 8.12 24.62"]}, "run_times": ["search for the boundary's low forms, on the learned potential NEP89 (in LAMMPS) and the learned potential PET-MAD, 2 runs: 362 to 408 s each on 16 vCPUs (AMD EPYC, Intel Xeon).", "r²SCAN relaxation of the bulk, in our DFT code (3 atoms): 136 s on 16 vCPUs (AMD EPYC).", "r²SCAN relaxation of one form of the boundary, with single points of it and of the perfect crystal, in our DFT code, 3 runs (54 atoms): 79 to 89 s each on 16 vCPUs (AMD EPYC).", "r²SCAN single points of the bicrystal and the perfect crystal, in our DFT code, 3 runs (27 atoms): 324 to 400 s each on 16 vCPUs (AMD EPYC).", "search for the weakest cut, on the learned potential PET-MAD (54 atoms): 37 s on 16 vCPUs (AMD EPYC).", "r²SCAN relaxation and single point of the cleaved cell, in our DFT code (54 atoms): 360 s on 16 vCPUs (AMD EPYC).", "PBEsol relaxation of the bulk, in our DFT code (3 atoms): 106 s on 16 vCPUs (AMD EPYC).", "PBEsol single points of the bicrystal and the perfect crystal, in our DFT code (27 atoms): 177 s on 16 vCPUs (AMD EPYC).", "PBEsol single point of the cleaved cell, in our DFT code (54 atoms): 156 s on 16 vCPUs (AMD EPYC).", "RPBE relaxation of the bulk, in our DFT code (3 atoms): 105 s on 16 vCPUs (AMD EPYC).", "RPBE single points of the bicrystal and the perfect crystal, in our DFT code (54 atoms): 116 s on 16 vCPUs (AMD EPYC).", "RPBE single point of the cleaved cell, in our DFT code (54 atoms): 116 s on 16 vCPUs (AMD EPYC)."]}